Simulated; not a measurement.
{"formula": "Ta4NiRh", "space_group": "I422", "property": "orbital make-up of the electronic states", "method": {"name": "r²SCAN, with Löwdin's projections of the states", "program": "our DFT code", "known_error": "In our tests on 61 crystals, our DFT code and VASP agreed within 0.05 eV on a centre and 1 point on a share nine times in ten, but another choice of orbitals often changes a share by 10 to 60% of itself, and typically moves a centre by 0.1 eV, or by 0.3 for an early metal's d and 0.7 for a metal's p."}, "notes": ["Our DFT code projects the states on free atoms' orbitals, made orthogonal by Löwdin's method, and our own script averages over energy, so counts and shares are approximate.", "A shell's centre is the mean energy of the middle 80% of its filled states, over all its element's atoms, and its marks are the means around their 10% and 90% points. Its count includes its share of the bonds, so a formally empty shell has one too.", "Energies are from the Fermi level, and states are counted down to −12 eV, or −17 for Ta 5d. A shell may have gaps between its marks, so its centre is a mean and needn't be a level. Weight in a distant band can pull a mark far out, and the centre too.", "Densities of states are of both spins, and are converged to about 5%, except beside narrow peaks and in dips. Those at the Fermi level are averaged over about 0.1 eV, so beside a steep edge they take in its tail.", "The rest of the states lies in shells that aren't named, such as most elements' outer s, or in no orbital, as between the atoms. Most metals' empty p shells aren't projected on, so their neighbours' counts and shares take in part of that weight.", "These states are calculated without spin–orbit coupling, which would split Ta 5d."], "structure": {"cell": {"a": 6.243, "c": 4.992}, "sites": [["Ta", "8j", 0.3425, 0.8425, 0.25], ["Ni", "2a", 0, 0, 0], ["Rh", "2b", 0, 0, 0.5]], "relaxed_in": "r²SCAN", "starting_structure": "a guess, made by putting other elements into another crystal's structure, and relaxing or resizing it with learned potentials"}, "values": {"filled_shells": {"Ta 5d": {"electrons_per_atom": 4.0, "centre_eV": -2.26, "lower_mark_eV": -5.0, "upper_mark_eV": -0.5}, "Ni 3d": {"electrons_per_atom": 8.7, "centre_eV": -2.67, "lower_mark_eV": -4.2, "upper_mark_eV": -1.3}, "Rh 4d": {"electrons_per_atom": 8.1, "centre_eV": -3.98, "lower_mark_eV": -5.3, "upper_mark_eV": -1.7}}, "states_at_the_fermi_level_per_eV_per_atom": 0.77, "mean_states_per_eV_per_atom_in_ranges_from_the_fermi_level": {"−1.5 to 0 eV": 1.02, "−0.3 to 0 eV": 0.7, "0 to 0.3 eV": 0.92, "0 to 1.5 eV": 0.79}, "shares_at_the_fermi_level_percent": {"Ta 5d": 71, "Ni 3d": 7, "Rh 4d": 5, "the rest": 16}, "states_at_the_fermi_level_per_eV_per_atom_of_its_element": {"Ta 5d": 0.82, "Ni 3d": 0.34, "Rh 4d": 0.24}}, "ground_state": {"method": "r²SCAN", "program": "our DFT code", "energy_above_hull_meV_per_atom": 42, "magnetic_order": "none"}, "notes_on_the_results": {"notes": ["Within 1.5 eV of the Fermi level the density of states, per eV and atom and averaged over about 0.1 eV, is highest (1.41) at −0.95 eV. Within 1.5 eV of the Fermi level it is lowest (0.62) at +0.60 eV."]}, "run_times": {"this_property": ["Our DFT code, r²SCAN single point with density of states (6 atoms, 9×9×9 k-mesh, 17×17×17 k-mesh for the density of states): 25 s on 16 vCPUs (AMD EPYC)."]}}